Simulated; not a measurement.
{"series": "Diffusion of the host's own atoms along the Σ19 (331)[1-10] symmetric tilt boundary of metals", "what_changes": "the host", "about": "These values are gathered from the members' own records, and the series may have further members that aren't given here. A pair of members is compared in the methods that have both. The methods disagree on it if two put it in opposite orders, each by more than any stated margin, and it's otherwise too close to tell if one is within that margin. Signs are counted likewise. A percentage is null where the mean size is within the margin. Agreement between methods doesn't show that they're right.", "quantities": [{"quantity": "activation energy in the easiest direction, in eV", "methods_and_checks": ["r²SCAN forms and saddles in the DFT code, from a learned potential's search, with the other methods as single points on those structures, scaled to their own lattices. They're at 0 K, with one defect in a small periodic cell. Each activation energy counts from the lowest state in its own cell, so a boundary that binds the mover can have a higher one than the crystal and still carry more. H, B, C, N and O were made to travel only as interstitials. This sort missed its lab check, of activation energies in metals. Differences between guests in one metal were off by 0.41 eV, or 148% of their measured size. Differences between metals' self-diffusion were off by 0.50 eV, or 54% of their measured size. Most guests' measurements are of the triple product, which includes segregation, and were compared with the route's top over the guest in the perfect crystal. The median of three of our higher-energy boundaries stood for a polycrystal. Each was taken in its easiest direction, though a real polycrystal needs the harder ones too."], "members": [{"member": "Al (fcc)", "r²SCAN": 0.8, "PBEsol": 0.66, "RPBE": 0.63}, {"member": "Cu (fcc)", "r²SCAN": 1.12, "PBEsol": 1.18, "RPBE": 0.94}], "agreement": {"margin": 0.05, "all methods": {"on_each_member's_sign": {"agree": 2, "disagree": 0}, "on_each_pair's_order": {"agree": 1, "disagree": 0}}, "PBEsol against r²SCAN": {"on_each_member's_sign": {"agree": 2, "disagree": 0}, "on_each_pair's_order": {"agree": 1, "disagree": 0}, "mean_difference": -0.04, "mean_absolute_difference_as_percent_of_the_mean_size": 10.4, "mean_absolute_difference_in_changes_between_members_as_percent_of_their_mean_size": 62.5}, "RPBE against r²SCAN": {"on_each_member's_sign": {"agree": 2, "disagree": 0}, "on_each_pair's_order": {"agree": 1, "disagree": 0}, "mean_difference": -0.175, "mean_absolute_difference_as_percent_of_the_mean_size": 18.2, "mean_absolute_difference_in_changes_between_members_as_percent_of_their_mean_size": 3.1}}}, {"quantity": "activation energy in the easiest direction less the perfect crystal's, in eV", "methods_and_checks": ["r²SCAN forms and saddles in the DFT code, from a learned potential's search, with the other methods as single points on those structures, scaled to their own lattices. They're at 0 K, with one defect in a small periodic cell. Each activation energy counts from the lowest state in its own cell, so a boundary that binds the mover can have a higher one than the crystal and still carry more. H, B, C, N and O were made to travel only as interstitials. This sort missed its lab check, of activation energies in metals. Differences between guests in one metal were off by 0.41 eV, or 148% of their measured size. Differences between metals' self-diffusion were off by 0.50 eV, or 54% of their measured size. Most guests' measurements are of the triple product, which includes segregation, and were compared with the route's top over the guest in the perfect crystal. The median of three of our higher-energy boundaries stood for a polycrystal. Each was taken in its easiest direction, though a real polycrystal needs the harder ones too."], "members": [{"member": "Al (fcc)", "r²SCAN": -0.71, "PBEsol": -0.73, "RPBE": -0.61}, {"member": "Cu (fcc)", "r²SCAN": -0.84, "PBEsol": -0.89, "RPBE": -0.75}], "agreement": {"margin": 0.05, "all methods": {"on_each_member's_sign": {"agree": 2, "disagree": 0}, "on_each_pair's_order": {"agree": 1, "disagree": 0}}, "PBEsol against r²SCAN": {"on_each_member's_sign": {"agree": 2, "disagree": 0}, "on_each_pair's_order": {"agree": 1, "disagree": 0}, "mean_difference": -0.035, "mean_absolute_difference_as_percent_of_the_mean_size": 4.5, "mean_absolute_difference_in_changes_between_members_as_percent_of_their_mean_size": 23.1}, "RPBE against r²SCAN": {"on_each_member's_sign": {"agree": 2, "disagree": 0}, "on_each_pair's_order": {"agree": 1, "disagree": 0}, "mean_difference": 0.095, "mean_absolute_difference_as_percent_of_the_mean_size": 12.3, "mean_absolute_difference_in_changes_between_members_as_percent_of_their_mean_size": 7.7}}}]}